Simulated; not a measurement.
{"formula": "SrRhPtGe2", "space_group": "P4/nmm", "property": "Bader charges", "method": {"name": "r²SCAN, with Bader's analysis of the density", "program": "our DFT code", "known_error": "In our tests on over 100 crystals, our DFT code's and VASP's mean charges of an element differed by 0.01 e in the median, and by about 0.3 e at most, in perchlorates, where our DFT code's match a calculation with all the electrons."}, "notes": ["Sites are numbered by element in the order of the structure's list, and are given only where an element's atoms differ by 0.05 e or more.", "A Bader charge is not an oxidation state: in a salt it's usually smaller, and in an alloy it also counts how the atoms share the space.", "Our own script averages the atoms' charges, and gives any maximum of the density on a bond between two like atoms of a non-metal or metalloid to those atoms.", "Electrons between the atoms, as in an electride, count as an atom's unless the density has a maximum there.", "The values leave out spin–orbit coupling."], "values": {"mean_charges_e": {"Sr": 1.42, "Rh": -0.6, "Pt": -1.25, "Ge": 0.22}, "charges_of_unlike_sites_e": {"Ge1": 0.35, "Ge2": 0.08}, "mean_basin_volumes_Å3": {"Sr": 17.4, "Rh": 20.4, "Pt": 24.8, "Ge": 16.6}}, "structure": {"origin_choice": 2, "cell": {"a": 4.315, "c": 10.29}, "sites": [["Sr", "2c", 0.25, 0.25, 0.2516], ["Rh", "2a", 0.75, 0.25, 0], ["Pt", "2c", 0.25, 0.25, 0.6276], ["Ge", "2b", 0.75, 0.25, 0.5], ["Ge", "2c", 0.25, 0.25, 0.8791]], "relaxed_in": "r²SCAN", "starting_structure": "a guess, made by putting other elements into another crystal's structure, and relaxing or resizing it with learned potentials"}, "ground_state": {"method": "r²SCAN", "program": "our DFT code", "energy_above_hull_meV_per_atom": 6, "magnetic_order": "none"}, "run_times": {"this_property": ["Our DFT code, r²SCAN single point with Bader charges (10 atoms, 486 k-points): 34 s on 4 vCPUs (AMD EPYC)."]}}